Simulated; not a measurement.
{"material": "Pnma Cr₃C(001) on I4/mmm BaO₂(110)", "family": "metals on semiconductors and insulators", "design": {"substrate": "BaO2", "film": "Cr3C", "fit": 1}, "method": "One abrupt interface between two stoichiometric slabs in vacuum, at 0 K, with the film strained to the substrate. Indices are on the axes of each space group's standard setting. Each crystal was relaxed beforehand in r²SCAN+rVV10 in VASP. The learned potential PET-MAD ranked its faces and endings, and with D3 chose the arrangement, and but for magnetic metals and some other magnets set the film's thinning and inner displacements and each slab's far face, which DFT holds as they are. r²SCAN+rVV10 in our DFT code (PAW, 480 eV, dipole correction) relaxed up to 6 Å on each side of the interface, and the same atoms of each slab alone, for up to three pairs of endings. The values are those of the pair with the highest work of separation less the cost of its two cuts, which is the potential's less what the bare slabs gain in DFT. Band edges are those of the unstrained bulk crystals in HSE06, plus any spin–orbit shift from r²SCAN in VASP, lined up by the atoms' potentials in each slab's middle, and followed to the interface along any field there.", "check_against_measurements": {"summary": "The barriers were compared with published measurements on 249 pairs, whatever face was measured and with a pair's two barriers related by its measured gap, and were 0.45 eV off for electrons and 0.53 for holes (root mean square), with the largest misses on wide gaps. Their differences between two substrates under one metal beat predicting none, though for electrons only narrowly without the gaps of over 5 eV, but those between two metals on one substrate didn't: they were 0.44 eV off against 0.38, though 70% of those measured at 0.2 eV or more had the right sign. The works were compared with those of 62 pairs, mostly from liquid drops on ceramics or glass and then raised by 28% (the median by which the solid metals' calculated surface energies exceed their liquids' measured surface tensions), and were 0.76 J/m² too high on average, most of all on nitrides, SiC and diamond, and their differences were worse than predicting none (1.04 against 0.54 J/m²). The dipole is unchecked. Where two metals' barriers were calculated to differ by 0.65 eV or more, the measured difference was typically a third of that, so a ranking of metals is the calculation's, and may not hold in real contacts. The 25 electron barriers that were calculated at 0.6 eV or less, with 1.5 eV or more for holes, were 0.5 eV too low on average. About a fifth of the library was added after this comparison: most of its magnets, ordered alloys and semimetals, every crystal of over 24 atoms, and those with Pr, Nd or a noble gas. Eleven electron barriers with those metals, seven of them Cr's, were then 0.77 eV off, or 0.43 without Cr on BN, which was 2.2 eV too low. Three more were stopped unfinished.", "properties": {"electron barrier": {"bar": "missed, with an error in a change of substrate of 0.63 eV, against a bar of 0.40 and 1.31 for predicting no change", "least_change_taken_as_resolved": "0.65 eV"}, "hole barrier": {"bar": "missed, with an error in a change of substrate of 0.80 eV, against a bar of 0.40 and 1.71 for predicting no change", "least_change_taken_as_resolved": "0.8 eV"}}, "failed": {"a barrier's change between two metals on one substrate": "an error of 0.44 eV, against a bar of 0.40 and 0.38 for predicting no change", "work of separation": "an error in a change of 1.04 J/m², against a bar of 0.45 and 0.54 for predicting no change"}}, "known_limit": "Against measurements of liquid metals on crystals with a gap, this method's works of separation did worse than predicting no change. They are those of ideal, clean faces, and can be many times the measured ones, above all on diamond, SiC and nitrides. Our DFT code often warns that a k-mesh, which is shifted off Γ, lacks the crystal's symmetry. For 107 bulk crystals with that warning, the HSE06 gaps were within 0.1 eV of VASP's. Its effect on the slabs is untested.", "warnings": ["Nothing tests how far the two crystals would react in time, or whether this interface could be grown. Other faces, endings or oxygen contents can give very different values."], "caution": "Some of these results are doubtful; see the notes after them.", "substrate": {"formula": "BaO2", "space_group": "I4/mmm", "lattice_lengths_A": [3.79, 3.79, 6.813], "face": "(110)", "cells_in_the_ending": 1, "outer_planes_before_relaxing": "BaO₂, BaO₂ at 2.7 Å", "on_the_relaxed_bare_face": "each element's outermost atom lies at a depth of 0.0 Å for O and 0.0 Å for Ba", "hse06_gap_eV": 3.86, "r2scan_rvv10_gap_without_spin_orbit_coupling_eV": 2.68, "spin_orbit_coupling_included": true, "bare_ionisation_energy_eV": 4.48, "bare_electron_affinity_eV": 0.62}, "film": {"formula": "Cr3C", "space_group": "Pnma", "lattice_lengths_A": [5.187, 6.558, 4.47], "face": "(001)", "cells_in_the_ending": 1, "outer_planes_before_relaxing": "Cr₃, Cr₃ at 0.8 Å, C at 1.2 Å, C at 1.9 Å", "on_the_relaxed_bare_face": "each element's outermost atom lies at a depth of 0.0 Å for Cr and 1.1 Å for C", "note": "The lattice lengths are the unstrained crystal's, and the bare levels the strained film's.", "bare_work_function_eV": 4.38}, "fit": "1 cell of Cr₃C(001) on 2 of BaO₂(110), with [100] along [1-10], in 36.5 Å² and 90 atoms; the film is strained by +3.9% and +3.3% in the plane and −4.7% along its normal", "values": {"electron_barrier_eV": -0.19, "hole_barrier_eV": 4.05, "work_of_separation_J_per_m2": 5.47, "shortest_distance_across_A": 1.89, "interface_dipole_eV": 3.95}, "standard_errors": {"electron_barrier_eV": 0.2, "hole_barrier_eV": 0.2, "interface_dipole_eV": 0.2}, "definitions": {"electron_barrier_eV": "The substrate's conduction edge less the Fermi level.", "hole_barrier_eV": "The Fermi level less the substrate's valence edge.", "work_of_separation_J_per_m2": "The energy to part the interface into two relaxed slabs, with the film still strained.", "shortest_distance_across_A": "The shortest distance between an atom of the substrate and one of the film.", "interface_dipole_eV": "How far joining raises the film's levels against the substrate's, from where a common vacuum level puts them.", "standard_errors": "Rough allowances for tied endings, a field in a slab, charge in r²SCAN's bands or a semimetal's gap on the k-mesh. They aren't statistical, and leave out the method's own error."}, "search": ["the learned potential PET-MAD, with D3's dispersion, relaxed 30 placings of 3 pairs of endings, and has a work of separation of 5.67 J/m² for this one", "BaO₂ ends, before relaxing and in one cell of its face, in BaO₂, BaO₂ at 2.7 Å", "Cr₃C ends, before relaxing and in one cell of its face, in Cr₃, Cr₃ at 0.8 Å, C at 1.2 Å, C at 1.9 Å"], "other_endings": ["in the same DFT with Cr₃C ending in C, Cr₃ at 0.4 Å, Cr₃ at 1.2 Å, C at 1.6 Å, which ranks 0.51 J/m² behind: electron barrier 0.41 eV, hole barrier 3.45 eV, dipole +3.55 eV and work of separation 4.78 J/m², with a bare work function of 4.58 eV for Cr₃C and Cr–O nearest across (its joined cell's furthest atom, of O, moved 2.56 Å; less sure, for charge in r²SCAN's own bands, a rearranged joined cell and the start of a reaction or of mixing)"], "bonding": "shortest distance across 1.89 Å (Cr–O, the film's atom first); contacts within 1.17 times their covalent radii and 0.7 Å of both atoms' shortest: Cr–O 27.4 per nm² at 1.89–2.29 Å", "structure": {"cell_A": [[3.315, 4.213, 0.0], [-5.354, 4.213, 0.0], [0.0, 0.0, 44.8]], "symbols": "Ba O O Ba O O Ba O O Ba O O Ba O O Ba O O Ba O O Ba O O Ba O O Ba O O Ba O O Ba O O Ba O O Ba O O C C Cr Cr Cr Cr Cr Cr C C Cr Cr Cr Cr Cr Cr C C Cr Cr Cr Cr Cr Cr C C Cr Cr Cr Cr Cr Cr C C Cr Cr Cr Cr Cr Cr C C Cr Cr Cr Cr Cr Cr", "substrate_atoms": 42, "positions_from_the_learned_potential_A": [[-1.02, 4.21, 7.18], [-3.11, 5.86, 7.19], [1.08, 2.56, 7.19], [-3.7, 6.32, 9.83], [-0.44, 3.75, 9.79], [-1.6, 4.67, 9.8], [0.0, 0.0, 12.51], [-3.11, 5.86, 12.51], [1.07, 2.57, 12.51], [-3.7, 6.32, 15.19], [-0.43, 3.75, 15.19], [-1.61, 4.67, 15.19], [0.0, 0.0, 17.87], [-3.11, 5.86, 17.87], [1.07, 2.57, 17.87], [-3.65, 6.34, 20.39], [-0.42, 3.72, 20.64], [-1.62, 4.64, 20.61], [-0.08, 0.35, 23.22], [-1.87, 6.39, 23.84], [0.78, 2.64, 24.43], [-2.04, 8.42, 7.18], [-2.09, 1.65, 7.19], [0.06, 6.77, 7.19], [0.64, 6.32, 9.83], [-4.77, 3.75, 9.79], [2.73, 4.67, 9.8], [-1.02, 4.21, 12.51], [1.22, 5.86, 12.51], [-3.26, 2.57, 12.51], [0.64, 6.32, 15.19], [-1.45, 7.96, 15.19], [2.73, 4.67, 15.19], [-1.02, 4.21, 17.87], [1.22, 5.86, 17.87], [0.05, 6.78, 17.87], [0.59, 6.3, 20.42], [-4.76, 3.8, 20.61], [-0.61, 0.5, 20.53], [-1.13, 4.02, 23.34], [0.92, 5.76, 24.07], [-3.48, 4.24, 24.89], [-1.63, 2.82, 37.62], [-1.84, 8.06, 36.87], [-0.6, 4.13, 36.85], [-0.07, 1.59, 36.88], [-3.19, 4.05, 36.88], [1.72, 3.7, 36.14], [-1.56, 6.29, 36.13], [-2.29, 1.98, 36.07], [-3.57, 5.86, 35.84], [-0.13, 4.73, 35.02], [-4.71, 4.4, 34.84], [-0.06, 2.63, 34.83], [-2.17, 4.29, 34.83], [1.61, 4.77, 34.0], [-0.49, 6.42, 33.98], [-3.1, 6.45, 33.96], [-1.78, 2.63, 33.69], [-1.93, 7.93, 32.99], [-0.59, 4.1, 32.72], [0.03, 1.54, 32.64], [-3.25, 4.17, 32.66], [1.69, 3.65, 31.88], [-1.59, 6.27, 31.86], [-2.25, 2.0, 31.81], [-3.58, 5.82, 31.55], [-0.13, 4.74, 30.84], [-4.78, 4.35, 30.59], [-0.05, 2.7, 30.51], [-2.13, 4.3, 30.53], [1.59, 4.77, 29.72], [-0.5, 6.41, 29.74], [-3.12, 6.46, 29.66], [-1.79, 2.62, 29.47], [-1.95, 7.93, 28.67], [-0.6, 4.07, 28.44], [0.03, 1.56, 28.36], [-3.23, 4.17, 28.42], [1.69, 3.68, 27.52], [-1.57, 6.21, 27.55], [-2.35, 1.98, 27.63], [-3.6, 5.84, 27.3], [-0.2, 4.81, 26.59], [-4.7, 4.22, 26.46], [-0.03, 2.68, 26.17], [-2.15, 4.19, 26.32], [1.68, 5.38, 25.75], [-0.65, 6.49, 25.37], [-2.99, 6.3, 25.41]], "relaxed_positions_A": [[-1.02, 4.21, 7.18], [-3.11, 5.86, 7.19], [1.08, 2.56, 7.19], [-3.7, 6.32, 9.83], [-0.44, 3.75, 9.79], [-1.6, 4.67, 9.8], [0.0, 0.0, 12.51], [-3.11, 5.86, 12.51], [1.07, 2.57, 12.51], [-3.7, 6.32, 15.19], [-0.43, 3.75, 15.19], [-1.61, 4.67, 15.19], [0.0, 0.0, 17.87], [-3.11, 5.86, 17.87], [1.07, 2.57, 17.87], [-3.63, 6.34, 20.48], [-0.44, 3.71, 20.59], [-1.62, 4.62, 20.57], [-0.06, 0.38, 23.23], [-1.89, 6.41, 23.78], [0.8, 2.65, 24.39], [-2.04, 8.42, 7.18], [-2.09, 1.65, 7.19], [0.06, 6.77, 7.19], [0.64, 6.32, 9.83], [-4.77, 3.75, 9.79], [2.73, 4.67, 9.8], [-1.02, 4.21, 12.51], [1.22, 5.86, 12.51], [-3.26, 2.57, 12.51], [0.64, 6.32, 15.19], [-1.45, 7.96, 15.19], [2.73, 4.67, 15.19], [-1.02, 4.21, 17.87], [1.22, 5.86, 17.87], [0.05, 6.78, 17.87], [0.58, 6.29, 20.52], [-4.76, 3.8, 20.56], [-0.59, 0.48, 20.49], [-1.1, 4.04, 23.37], [0.93, 5.75, 24.01], [-3.46, 4.18, 24.82], [-1.65, 2.82, 37.61], [-1.86, 8.07, 36.86], [-0.62, 4.14, 36.83], [-0.09, 1.59, 36.87], [-3.22, 4.05, 36.87], [1.7, 3.71, 36.13], [-1.58, 6.29, 36.12], [-2.31, 1.99, 36.06], [-3.59, 5.87, 35.83], [-0.15, 4.73, 35.01], [-4.74, 4.41, 34.83], [-0.09, 2.64, 34.81], [-2.2, 4.3, 34.81], [1.58, 4.78, 33.99], [-0.51, 6.42, 33.97], [-3.13, 6.46, 33.94], [-1.8, 2.63, 33.68], [-1.96, 7.94, 32.97], [-0.62, 4.11, 32.7], [0.01, 1.55, 32.63], [-3.27, 4.17, 32.65], [1.67, 3.66, 31.87], [-1.61, 6.28, 31.85], [-2.27, 2.01, 31.79], [-3.61, 5.83, 31.54], [-0.16, 4.75, 30.83], [-4.8, 4.36, 30.57], [-0.08, 2.71, 30.5], [-2.15, 4.3, 30.52], [1.57, 4.78, 29.71], [-0.52, 6.44, 29.75], [-3.15, 6.47, 29.65], [-1.8, 2.62, 29.44], [-1.98, 7.93, 28.68], [-0.62, 4.1, 28.46], [0.02, 1.56, 28.34], [-3.25, 4.16, 28.39], [1.65, 3.69, 27.51], [-1.61, 6.22, 27.56], [-2.36, 1.99, 27.59], [-3.6, 5.83, 27.26], [-0.23, 4.83, 26.57], [-4.72, 4.23, 26.4], [0.01, 2.66, 26.15], [-2.16, 4.21, 26.27], [1.67, 5.39, 25.71], [-0.66, 6.51, 25.33], [-2.96, 6.35, 25.38]], "largest_force_eV_per_A": 0.048}, "notes_on_the_results": {"warnings": ["The Fermi level has reached r²SCAN's own conduction band, whose carriers hold it back, so the barriers are less sure. The edges are read just behind the relaxed atoms.", "A negative barrier's size isn't reliable, since the edges were corrected after the charge had settled, and the k-mesh misses the band's extremum. It means that there is little or no barrier, and that the other is about the gap.", "The joined cell has rearranged, moving an atom of O in BaO₂ by 2.3 Å, and another search could end elsewhere.", "The crystals have begun to react or mix, and the values include that. These atoms have lost at least half of their shortest bonds to their own crystal, and are bonded to the other: 4 O of BaO₂ (from O to Cr)."]}, "run_times": ["structure search with the learned potential PET-MAD and D3 (90 atoms): 329 s on 16 vCPUs (AMD EPYC).", "r²SCAN+rVV10 potentials and edges of a bulk crystal in our DFT code (3 atoms): 4 s on 16 vCPUs (Intel Xeon).", "HSE06 band edges of a bulk crystal in our DFT code (3 atoms): 8 s on 16 vCPUs (AMD EPYC).", "r²SCAN+rVV10 relaxation of a slab in our DFT code, 5 runs (42 to 90 atoms): 49 to 672 s each on 16 vCPUs (Intel Xeon).", "r²SCAN+rVV10 single point of a slab in our DFT code, 5 runs (42 to 90 atoms): 27 to 468 s each on 16 vCPUs (AMD EPYC, Intel Xeon)."]}